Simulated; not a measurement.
{"series": "Ordered monolayers: R = 11-aminoundecyl; bare rutile TiO₂(110); 5.23 molecules per nm²", "what_changes": "the head", "about": "These values are gathered from the members' own records, and the series may have further members that aren't given here. A pair of members is compared in the methods that have both. The methods disagree on it if two put it in opposite orders, each by more than any stated margin, and it's otherwise too close to tell if one is within that margin. Signs are counted likewise. A percentage is null where the mean size is within the margin. Agreement between methods doesn't show that they're right.", "quantities": [{"quantity": "the energy of the equation, per molecule, in eV", "methods_and_checks": ["Plane-wave PAW DFT in VASP 6.6.1, at 0 K with no vibrations. rev-vdW-DF2 relaxed the structures, and r²SCAN+rVV10, optB88-vdW and BEEF-vdW are single points on those. These calculations missed our marks against measured monolayers, as their changes of work function are off by 69 to 87%, mostly too negative, and their energies are unchecked. A second, harder search of 55 random layers found a packing over 0.1 eV lower for 3 of them, by up to 0.3 eV (16%). It moved their changes of work function, which depend strongly on the packing, by about 0.14 eV (12%) on average, and by up to 1.6 eV."], "members": [{"member": "R–COOH → RCOO* + H*", "note": "Not every molecule has a bond to the face, going by distances. Protons moved as it relaxed. In each cell the molecules have given 1 to the face, where by the equation they give 2. The values are of the relaxed structure.", "rev-vdW-DF2": -2.31, "r²SCAN+rVV10": -2.45, "optB88-vdW": -2.83, "BEEF-vdW": -1.68}, {"member": "R–PO(OH)₂ → RPO₃H* + H*", "note": "Not every molecule has a bond to the face, going by distances. Protons moved as it relaxed. In each cell the molecules have given 1 to the face, where by the equation they give 2. The values are of the relaxed structure.", "rev-vdW-DF2": -2.82, "r²SCAN+rVV10": -3.05, "optB88-vdW": -3.38, "BEEF-vdW": -1.96}, {"member": "R–SH → RS* + H*", "note": "Not every molecule has a bond to the face, going by distances. Protons moved as it relaxed. In each cell the molecules have given 1 to the face, where by the equation they give 2. The values are of the relaxed structure.", "rev-vdW-DF2": -1.6, "r²SCAN+rVV10": -1.68, "optB88-vdW": -2.07, "BEEF-vdW": -1.07}], "agreement": {"margin": 0.1, "all methods": {"on_each_member's_sign": {"agree": 3, "disagree": 0}, "on_each_pair's_order": {"agree": 3, "disagree": 0}}, "r²SCAN+rVV10 against rev-vdW-DF2": {"on_each_member's_sign": {"agree": 3, "disagree": 0}, "on_each_pair's_order": {"agree": 3, "disagree": 0}, "mean_difference": -0.15, "mean_absolute_difference_as_percent_of_the_mean_size": 6.7, "mean_absolute_difference_in_changes_between_members_as_percent_of_their_mean_size": 12.3}, "optB88-vdW against rev-vdW-DF2": {"on_each_member's_sign": {"agree": 3, "disagree": 0}, "on_each_pair's_order": {"agree": 3, "disagree": 0}, "mean_difference": -0.517, "mean_absolute_difference_as_percent_of_the_mean_size": 23.0, "mean_absolute_difference_in_changes_between_members_as_percent_of_their_mean_size": 7.4}, "BEEF-vdW against rev-vdW-DF2": {"on_each_member's_sign": {"agree": 3, "disagree": 0}, "on_each_pair's_order": {"agree": 3, "disagree": 0}, "mean_difference": 0.673, "mean_absolute_difference_as_percent_of_the_mean_size": 30.0, "mean_absolute_difference_in_changes_between_members_as_percent_of_their_mean_size": 27.0}}}, {"quantity": "the change of work function, in eV", "methods_and_checks": ["Plane-wave PAW DFT in VASP 6.6.1, at 0 K with no vibrations. rev-vdW-DF2 relaxed the structures, and r²SCAN+rVV10, optB88-vdW and BEEF-vdW are single points on those. These calculations missed our marks against measured monolayers, as their changes of work function are off by 69 to 87%, mostly too negative, and their energies are unchecked. A second, harder search of 55 random layers found a packing over 0.1 eV lower for 3 of them, by up to 0.3 eV (16%). It moved their changes of work function, which depend strongly on the packing, by about 0.14 eV (12%) on average, and by up to 1.6 eV."], "members": [{"member": "R–COOH → RCOO* + H*", "note": "Not every molecule has a bond to the face, going by distances. Protons moved as it relaxed. In each cell the molecules have given 1 to the face, where by the equation they give 2. The values are of the relaxed structure.", "rev-vdW-DF2": -2.16, "r²SCAN+rVV10": -2.2, "optB88-vdW": -2.15, "BEEF-vdW": -2.05}, {"member": "R–PO(OH)₂ → RPO₃H* + H*", "note": "Not every molecule has a bond to the face, going by distances. Protons moved as it relaxed. In each cell the molecules have given 1 to the face, where by the equation they give 2. The values are of the relaxed structure.", "rev-vdW-DF2": -1.18, "r²SCAN+rVV10": -1.18, "optB88-vdW": -1.17, "BEEF-vdW": -1.1}, {"member": "R–SH → RS* + H*", "note": "Not every molecule has a bond to the face, going by distances. Protons moved as it relaxed. In each cell the molecules have given 1 to the face, where by the equation they give 2. The values are of the relaxed structure.", "rev-vdW-DF2": -0.37, "r²SCAN+rVV10": -0.32, "optB88-vdW": -0.37, "BEEF-vdW": -0.31}], "agreement": {"margin": 0.3, "all methods": {"on_each_member's_sign": {"agree": 3, "disagree": 0}, "on_each_pair's_order": {"agree": 3, "disagree": 0}}, "r²SCAN+rVV10 against rev-vdW-DF2": {"on_each_member's_sign": {"agree": 3, "disagree": 0}, "on_each_pair's_order": {"agree": 3, "disagree": 0}, "mean_difference": 0.00333, "mean_absolute_difference_as_percent_of_the_mean_size": 2.4, "mean_absolute_difference_in_changes_between_members_as_percent_of_their_mean_size": 5.0}, "optB88-vdW against rev-vdW-DF2": {"on_each_member's_sign": {"agree": 3, "disagree": 0}, "on_each_pair's_order": {"agree": 3, "disagree": 0}, "mean_difference": 0.00667, "mean_absolute_difference_as_percent_of_the_mean_size": 0.5, "mean_absolute_difference_in_changes_between_members_as_percent_of_their_mean_size": 0.6}, "BEEF-vdW against rev-vdW-DF2": {"on_each_member's_sign": {"agree": 3, "disagree": 0}, "on_each_pair's_order": {"agree": 3, "disagree": 0}, "mean_difference": 0.0833, "mean_absolute_difference_as_percent_of_the_mean_size": 6.7, "mean_absolute_difference_in_changes_between_members_as_percent_of_their_mean_size": 2.8}}}]}